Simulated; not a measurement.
{"material": "P6₃/mmc WS₂(0001) on Fm-3m LiI(111)", "family": "junctions of semiconductors and insulators", "design": {"substrate": "LiI", "film": "WS2", "fit": 1}, "method": "One abrupt interface between two stoichiometric slabs in vacuum, at 0 K, with the film strained to the substrate. Indices are on the axes of each space group's standard setting. Each crystal was relaxed beforehand in r²SCAN+rVV10 in VASP. The learned potential PET-MAD ranked its faces and endings, and with D3 chose the arrangement, and but for magnetic metals and some other magnets set the film's thinning and inner displacements and each slab's far face, which DFT holds as they are. r²SCAN+rVV10 in our DFT code (PAW, 480 eV, dipole correction) relaxed up to 6 Å on each side of the interface, and the same atoms of each slab alone, for up to three pairs of endings. The values are those of the pair with the highest work of separation less the cost of its two cuts, which is the potential's less what the bare slabs gain in DFT. Band edges are those of the unstrained bulk crystals in HSE06, plus any spin–orbit shift from r²SCAN in VASP, lined up by the atoms' potentials in each slab's middle, and followed to the interface along any field there.", "check_against_measurements": {"summary": "The valence offsets were compared with published measurements on 103 pairs, whatever face was measured, and the conduction offsets on 40, many of them derived from measured gaps. They were 0.91 and 0.93 eV off (root mean square). Half of the valence offsets were within 0.38 eV, but 19 missed by over 1 eV, and the worst by 3.9 eV. Sorted afterwards, those with a face that is said to be made neutral by a partly filled plane, or with a warning of a field, did no better than predicting no change, and those with a gap of over 6 eV were about 1.2 eV off. The work and the dipole are unchecked. About a fifth of the library was added after this comparison: most of its magnets, ordered alloys and semimetals, every crystal of over 24 atoms, and those with Pr, Nd or a noble gas.", "properties": {"valence offset": {"bar": "missed, with a mean error in a change of 0.92 eV, against a bar of 0.35 and 1.76 for predicting no change", "least_change_taken_as_resolved": "0.95 eV"}, "conduction offset": {"bar": "missed, with a mean error in a change of 0.70 eV, against a bar of 0.35 and 1.42 for predicting no change", "least_change_taken_as_resolved": "0.95 eV"}}}, "known_limit": "Our DFT code often warns that a k-mesh, which is shifted off Γ, lacks the crystal's symmetry. For 107 bulk crystals with that warning, the HSE06 gaps were within 0.1 eV of VASP's. Its effect on the slabs is untested.", "warnings": ["Nothing tests how far the two crystals would react in time, or whether this interface could be grown. Other faces, endings or oxygen contents can give very different values."], "caution": "Some of these results are doubtful; see the notes after them.", "substrate": {"formula": "LiI", "space_group": "Fm-3m", "lattice_lengths_A": [5.97, 5.97, 5.97], "face": "(111)", "cells_in_the_ending": 2, "outer_planes_before_relaxing": "Li, I₂ at 1.7 Å", "on_the_relaxed_bare_face": "each element's outermost atom lies at a depth of 0.0 Å for Li and 0.7 Å for I", "hse06_gap_eV": 4.96, "r2scan_rvv10_gap_without_spin_orbit_coupling_eV": 4.96, "spin_orbit_coupling_included": true, "bare_ionisation_energy_eV": 5.57, "bare_electron_affinity_eV": 0.6}, "film": {"formula": "WS2", "space_group": "P6_3/mmc", "lattice_lengths_A": [3.167, 3.167, 12.419], "face": "(0001)", "cells_in_the_ending": 1, "outer_planes_before_relaxing": "S, W at 1.6 Å", "on_the_relaxed_bare_face": "each element's outermost atom lies at a depth of 0.0 Å for S and 1.6 Å for W", "note": "The lattice lengths are the unstrained crystal's, and the bare levels the strained film's.", "hse06_gap_eV": 1.5, "r2scan_rvv10_gap_without_spin_orbit_coupling_eV": 1.11, "spin_orbit_coupling_included": true, "bare_ionisation_energy_eV": 5.49, "bare_electron_affinity_eV": 3.99}, "fit": "7 cells of WS₂(0001) on 4 of LiI(111), with [41-50] along [10-1], in 61.7 Å² and 132 atoms; the film is strained by +0.8% and +0.8% in the plane and +0.1% along its normal", "values": {"valence_offset_eV": -0.11, "conduction_offset_eV": -3.57, "work_of_separation_J_per_m2": 0.29, "shortest_distance_across_A": 2.62, "interface_dipole_eV": -0.18, "alignment": "between types I and II, as the two valence edges are nearly level"}, "standard_errors": {}, "definitions": {"valence_offset_eV": "The film's valence edge less the substrate's.", "conduction_offset_eV": "The film's conduction edge less the substrate's.", "work_of_separation_J_per_m2": "The energy to part the interface into two relaxed slabs, with the film still strained.", "shortest_distance_across_A": "The shortest distance between an atom of the substrate and one of the film.", "interface_dipole_eV": "How far joining raises the film's levels against the substrate's, from where a common vacuum level puts them."}, "search": ["the learned potential PET-MAD, with D3's dispersion, relaxed 32 placings of 2 pairs of endings, and has a work of separation of 0.40 J/m² for this one", "LiI(111) is made neutral by a partly filled outer plane, and ends, before relaxing and in 2 cells of its face, in Li, I₂ at 1.7 Å", "WS₂ ends, before relaxing and in one cell of its face, in S, W at 1.6 Å"], "other_endings": ["in the same DFT with LiI ending in I, Li₂ at 1.7 Å, which ranks 0.16 J/m² behind: valence offset +1.87 eV, conduction offset −1.59 eV, dipole +0.18 eV and work of separation 0.15 J/m², with a bare ionisation energy of 7.19 eV for LiI and S–I nearest across (its joined cell's furthest atom, of Li, moved 0.74 Å)"], "bonding": "shortest distance across 2.62 Å (S–Li, the film's atom first); contacts within 1.17 times their covalent radii and 0.7 Å of both atoms' shortest: S–Li 1.6 per nm² at 2.62 Å", "structure": {"cell_A": [[-8.443, 0.0, 0.0], [4.222, -7.312, 0.0], [0.0, 0.0, 57.6]], "symbols": "Li I I Li Li I I Li Li I I Li Li I I Li Li I I Li Li I I Li Li I I Li Li I I Li Li I I Li Li I I Li Li I I Li Li I I Li S W S S W S S W S S W S S W S S W S S W S S W S S W S S W S S W S S W S S W S S W S S W S S W S S W S S W S S W S S W S S W S S W S S W S S W S S W S S W S S W S S W S", "substrate_atoms": 48, "positions_from_the_learned_potential_A": [[2.05, -3.69, 7.27], [-2.19, -1.26, 8.05], [-4.14, -4.83, 7.98], [-2.04, -6.05, 9.83], [-0.11, -2.49, 9.64], [2.11, -3.66, 11.42], [-2.11, -3.66, 11.49], [0.0, -4.87, 13.15], [-4.22, -4.87, 13.15], [-2.11, -6.09, 14.88], [-0.0, -2.44, 14.88], [2.11, -3.66, 16.6], [-2.11, -3.66, 16.6], [0.0, -4.87, 18.32], [-4.22, -4.87, 18.32], [-2.11, -6.09, 20.05], [0.0, -2.44, 20.05], [-6.33, -3.66, 21.7], [-2.11, -3.67, 21.72], [0.08, -4.81, 23.57], [-4.28, -4.91, 23.42], [-2.15, -6.13, 25.12], [0.05, -2.42, 25.13], [-2.04, -3.64, 26.31], [-0.06, -0.03, 7.27], [-0.08, -4.92, 8.05], [-6.25, -1.17, 7.98], [-4.15, -2.39, 9.83], [2.0, -6.15, 9.64], [-0.0, -0.0, 11.42], [-4.22, -0.0, 11.49], [-2.11, -1.22, 13.15], [-6.33, -1.22, 13.15], [-4.22, -2.44, 14.88], [2.11, -6.09, 14.88], [-4.22, -7.31, 16.6], [0.0, -7.31, 16.6], [-2.11, -1.22, 18.32], [-6.33, -1.22, 18.32], [-4.22, -2.44, 20.05], [2.11, -6.09, 20.05], [-0.0, -0.01, 21.7], [-4.23, -0.01, 21.72], [-2.0, -1.18, 23.59], [-6.38, -1.25, 23.42], [-4.2, -2.46, 25.13], [2.13, -6.05, 25.09], [0.04, -7.29, 26.15], [-3.19, -3.39, 50.33], [-5.0, -3.05, 48.77], [-3.19, -3.39, 47.22], [-5.0, -3.05, 44.17], [-3.19, -3.4, 42.61], [-5.0, -3.05, 41.06], [-3.19, -3.4, 37.96], [-5.0, -3.06, 36.4], [-3.19, -3.41, 34.85], [-5.01, -3.05, 31.8], [-3.2, -3.4, 30.25], [-5.01, -3.06, 28.69], [-0.18, -2.35, 50.33], [-1.98, -2.0, 48.77], [-0.18, -2.35, 47.22], [-1.98, -2.0, 44.17], [-0.18, -2.35, 42.61], [-1.99, -2.01, 41.06], [-0.18, -2.36, 37.96], [-1.99, -2.01, 36.4], [-0.18, -2.36, 34.85], [-1.99, -2.01, 31.79], [-0.17, -2.36, 30.23], [-1.99, -2.02, 28.67], [-2.59, -0.26, 50.33], [-0.18, -7.23, 48.77], [-2.59, -0.26, 47.22], [-0.18, -7.23, 44.17], [-2.59, -0.26, 42.61], [-0.18, -7.23, 41.06], [-2.59, -0.27, 37.96], [-0.18, -7.23, 36.4], [-2.59, -0.27, 34.85], [-0.18, -7.23, 31.78], [-2.58, -0.27, 30.23], [-0.18, -7.23, 28.68], [-5.6, -1.31, 50.33], [-7.41, -0.96, 48.77], [-5.6, -1.31, 47.22], [-7.41, -0.96, 44.17], [-5.6, -1.31, 42.61], [-7.41, -0.96, 41.06], [-5.61, -1.32, 37.96], [-7.41, -0.97, 36.4], [-5.61, -1.32, 34.85], [-7.42, -0.96, 31.79], [-5.61, -1.32, 30.23], [-7.42, -0.96, 28.67], [-3.79, -6.53, 50.33], [2.84, -6.18, 48.77], [-3.8, -6.53, 47.22], [2.84, -6.18, 44.17], [-3.8, -6.53, 42.61], [2.84, -6.18, 41.06], [-3.8, -6.54, 37.96], [2.84, -6.19, 36.4], [-3.8, -6.54, 34.85], [2.84, -6.19, 31.8], [-3.8, -6.54, 30.24], [2.84, -6.19, 28.69], [2.24, -4.44, 50.33], [0.43, -4.09, 48.77], [2.24, -4.44, 47.22], [0.43, -4.09, 44.17], [2.24, -4.44, 42.61], [0.43, -4.09, 41.06], [2.23, -4.45, 37.96], [0.43, -4.1, 36.4], [2.23, -4.45, 34.85], [0.42, -4.1, 31.79], [2.23, -4.45, 30.24], [0.43, -4.1, 28.68], [-0.78, -5.48, 50.33], [-2.59, -5.14, 48.77], [-0.78, -5.48, 47.22], [-2.59, -5.14, 44.17], [-0.78, -5.49, 42.61], [-2.59, -5.14, 41.06], [-0.78, -5.49, 37.96], [-2.59, -5.14, 36.4], [-0.78, -5.49, 34.85], [-2.59, -5.14, 31.79], [-0.78, -5.48, 30.24], [-2.59, -5.13, 28.69]], "relaxed_positions_A": [[2.05, -3.69, 7.27], [-2.19, -1.26, 8.05], [-4.14, -4.83, 7.98], [-2.04, -6.05, 9.83], [-0.11, -2.49, 9.64], [2.11, -3.66, 11.42], [-2.11, -3.66, 11.49], [0.0, -4.87, 13.15], [-4.22, -4.87, 13.15], [-2.11, -6.09, 14.88], [0.0, -2.44, 14.88], [2.11, -3.66, 16.6], [-2.11, -3.66, 16.6], [0.0, -4.87, 18.32], [-4.22, -4.87, 18.32], [-2.11, -6.09, 20.05], [0.0, -2.44, 20.05], [-6.33, -3.65, 21.72], [-2.11, -3.66, 21.77], [0.07, -4.81, 23.56], [-4.27, -4.91, 23.36], [-2.17, -6.15, 25.18], [0.06, -2.4, 25.2], [-2.04, -3.65, 26.17], [-0.06, -0.03, 7.27], [-0.08, -4.92, 8.05], [-6.25, -1.17, 7.98], [-4.15, -2.39, 9.83], [2.0, -6.15, 9.64], [-0.0, -0.0, 11.42], [-4.22, -0.0, 11.49], [-2.11, -1.22, 13.15], [-6.33, -1.22, 13.15], [-4.22, -2.44, 14.88], [2.11, -6.09, 14.88], [-4.22, -7.31, 16.6], [0.0, -7.31, 16.6], [-2.11, -1.22, 18.32], [-6.33, -1.22, 18.32], [-4.22, -2.44, 20.05], [2.11, -6.09, 20.05], [-0.0, -0.0, 21.72], [-4.23, -0.01, 21.76], [-2.02, -1.17, 23.58], [-6.39, -1.25, 23.37], [-4.23, -2.46, 25.18], [2.14, -6.04, 25.15], [0.05, -7.28, 26.11], [-3.19, -3.39, 50.43], [-5.0, -3.04, 48.88], [-3.19, -3.39, 47.32], [-5.0, -3.05, 44.27], [-3.19, -3.39, 42.72], [-5.0, -3.05, 41.16], [-3.19, -3.4, 38.06], [-5.0, -3.05, 36.5], [-3.19, -3.4, 34.95], [-5.01, -3.05, 31.84], [-3.2, -3.4, 30.28], [-5.01, -3.06, 28.73], [-0.17, -2.35, 50.43], [-1.98, -2.0, 48.88], [-0.18, -2.35, 47.32], [-1.98, -2.0, 44.27], [-0.18, -2.35, 42.72], [-1.98, -2.0, 41.16], [-0.18, -2.36, 38.06], [-1.99, -2.01, 36.5], [-0.18, -2.36, 34.95], [-1.98, -2.01, 31.83], [-0.17, -2.36, 30.27], [-1.98, -2.02, 28.71], [-2.59, -0.26, 50.43], [-0.17, -7.22, 48.88], [-2.59, -0.26, 47.32], [-0.17, -7.22, 44.27], [-2.59, -0.26, 42.72], [-0.18, -7.22, 41.16], [-2.59, -0.27, 38.06], [-0.18, -7.23, 36.5], [-2.59, -0.27, 34.95], [-0.17, -7.23, 31.82], [-2.58, -0.27, 30.27], [-0.17, -7.23, 28.72], [-5.6, -1.3, 50.43], [-7.41, -0.95, 48.88], [-5.6, -1.3, 47.32], [-7.41, -0.96, 44.27], [-5.6, -1.31, 42.72], [-7.41, -0.96, 41.16], [-5.61, -1.31, 38.06], [-7.41, -0.96, 36.5], [-5.61, -1.31, 34.95], [-7.41, -0.97, 31.83], [-5.61, -1.32, 30.27], [-7.41, -0.96, 28.71], [-3.79, -6.52, 50.43], [2.84, -6.18, 48.88], [-3.79, -6.52, 47.32], [2.84, -6.18, 44.27], [-3.79, -6.53, 42.72], [2.84, -6.18, 41.16], [-3.8, -6.53, 38.06], [2.84, -6.19, 36.5], [-3.8, -6.53, 34.95], [2.84, -6.19, 31.84], [-3.79, -6.54, 30.28], [2.85, -6.19, 28.72], [2.24, -4.44, 50.43], [0.43, -4.09, 48.88], [2.24, -4.44, 47.32], [0.43, -4.09, 44.27], [2.24, -4.44, 42.72], [0.43, -4.09, 41.16], [2.23, -4.45, 38.06], [0.43, -4.1, 36.5], [2.23, -4.45, 34.95], [0.43, -4.1, 31.83], [2.24, -4.45, 30.28], [0.43, -4.1, 28.71], [-0.78, -5.48, 50.43], [-2.59, -5.13, 48.88], [-0.78, -5.48, 47.32], [-2.59, -5.13, 44.27], [-0.78, -5.48, 42.72], [-2.59, -5.14, 41.16], [-0.78, -5.49, 38.06], [-2.59, -5.14, 36.5], [-0.78, -5.49, 34.95], [-2.59, -5.14, 31.83], [-0.78, -5.48, 30.27], [-2.59, -5.13, 28.73]], "largest_force_eV_per_A": 0.021}, "notes_on_the_results": {"warnings": ["LiI's bare levels, and so the dipole, are those of its partly filled plane, and may be far from a real surface's. So may the line-up, where the crystals hardly bond."]}, "run_times": ["structure search with the learned potential PET-MAD and D3 (132 atoms): 184 s on 16 vCPUs (Intel Xeon).", "r²SCAN+rVV10 potentials and edges of a bulk crystal in our DFT code, 2 runs (2 to 6 atoms): 4 to 7 s each on 16 vCPUs (AMD EPYC).", "HSE06 band edges of a bulk crystal in our DFT code, 2 runs (2 to 6 atoms): 6 to 10 s each on 16 vCPUs (AMD EPYC).", "r²SCAN+rVV10 relaxation of a slab in our DFT code, 5 runs (48 to 132 atoms): 28 to 279 s each on 16 vCPUs (AMD EPYC, Intel Xeon).", "r²SCAN+rVV10 single point of a slab in our DFT code, 5 runs (48 to 132 atoms): 39 to 351 s each on 16 vCPUs (AMD EPYC, Intel Xeon)."]}